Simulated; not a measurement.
{"subject": "Diffusion of As in place of Si, with one Si vacancy, along the (211) twin boundary of MoSi2 (C11b)", "series": ["Vacancies, alone or with a guest, diffusing along the (211) twin boundary of MoSi2 (C11b), in which the moving element changes", "Diffusion of As in place of Si, with one Si vacancy, along grain boundaries of MoSi2 (C11b), in which the boundary changes"], "method": "Plane-wave PAW r²SCAN, at a cutoff of 450 eV, with no spin–orbit coupling, zero-point energy, tunnelling or entropy. The periodic cell has 162 sites and one defect, 8.4 Å from its images. Its size is fixed, as are the atoms at its second boundary, 12.9 Å away. The perfect crystal's cell has 81 sites, and meshes that are about as dense. The perfect crystal's lowest form was also relaxed in r²SCAN in a cell of 432 sites. That changes its lowest energy by -0.36 eV in r²SCAN, -0.28 eV in PBEsol and -0.29 eV in RPBE, and the segregation energies count from there. The perfect crystal's barriers are still the smaller cell's. A learned potential proposed the defect's forms and the hops between them, some of several atoms at once, within about 4.5 Å of the boundary. An optimiser of ours then relaxed on r²SCAN's forces the forms that might be lowest, and the forms and saddles of the lowest routes, aiming at 0.03 eV/Å, on 4 k-points and with a Gaussian smearing of 0.25 eV. Those runs had no spin. It passed by those of the host's hops that the potential, corrected by the case's DFT results, put about 0.3 eV or more under their route's top. Hops in which atoms pass from site to site in a ring round the cell, or that take an antisite about half its width from the rest of the defect, were left out. Each relaxed hop was traced from end to end, in steps that move no atom by more than about 1 Å, so a short one may have no points but its ends and its top. No frequencies were calculated. Each energy is a single point on 27 k-points, with a search for lower electronic states, extrapolated from a smearing of 0.15 eV. There the program solves a few k-points and interpolates to the rest, and the search's trials take a coarser mesh. The other methods are such single points on r²SCAN's deciding structures, on 27 k-points, scaled to their own volume of MoSi2: PBEsol (300 eV, lengths × 0.9978) and RPBE (300 eV, lengths × 1.0101). Lengths, charges and moments are r²SCAN's. A route is a chain of hops that carries As on without end, at least partly along the named direction, and its migration barrier is its highest point over that defect's lowest form. A guest and its vacancy or extra atom travel together, within about half the cell's width, so routes on which they part are left out. Of the host's atoms only Si was sent from site to site, so forms and routes with antisites weren't sought, though any that turned up count. They could raise or lower the barrier. Each migration barrier counts from the lowest state in its own cell, so where the boundary binds the mover it can have a higher one than the crystal and still carry more.", "known_errors": "In random cases without a gap, a second search, twice as hard and on another potential, changed the easiest direction's value by 0.03 eV on average (2% of the mean value), and by over 0.1 eV in 4 of 32, and the other direction's by 0.02 eV on average (1% of the mean value), and by over 0.1 eV in 3 of 32. In tests, mostly of metals' grain boundaries, a new search in a cell of about twice the area changed the easiest direction's value by 0.15 eV on average (8% of the mean value), and by over 0.1 eV in 7 of 12, and the other direction's by 0.13 eV on average (6% of the mean value), and by over 0.1 eV in 3 of 11. One ordered boundary or interface at 0 K isn't a real one, which is more disordered and has many routes. In MoSi2 and WSi2 a defect's energy can converge slowly with the cell's size. So a weak binding's sign may differ at a lower coverage. ", "lab_check": "Too few measurements could be compared to pass or fail our migration barriers in conducting compounds. The mean error of r²SCAN was 1.56 eV for 3 loosely measured activation energies of guests in films of TiN (205% of their size, with all of ours too high). Such measurements disagree widely, and a film may have open gaps between its grains.", "clean_boundary": {"method": "r²SCAN", "crystal": "C11b", "disorientation_deg": 42.11, "energy_J_m2": 1.551, "excess_volume_A": 0.22, "work_of_separation_J_m2": 3.24, "roomiest_hole_radius_A": 2.23, "roomiest_hole_radius_in_the_bulk_A": 1.73, "repeat_in_coincidence_cells": 1, "found_by": "A search of 886 trials on interatomic potentials, ranked by the learned PET-MAD, varied the grains' slide, the boundary's number of atoms and its repeat, at the crystal's composition. r²SCAN relaxed the lowest candidates, and this is the lowest of those that ended soundly, or the simplest that ties with it."}, "in_the_perfect_crystal": [{"defect": "As in place of Si, with one Si vacancy", "searched": {"PET-MAD": {"starts": 42, "forms": 11, "paths": 16}, "r²SCAN": {"forms": 3, "paths": 2}}, "forms": [{"form": "A", "As": {"neighbours_A": {"Mo": [2.57, 2.57, 2.57, 2.57, 2.78], "Si": [2.75, 2.75, 2.75, 2.75, 3.22, 3.22, 3.22, 3.22]}, "next_atom_beyond_those_A": 3.96, "Voronoi_volume_A3": 15.5, "from_the_nearest_Si_site_A": 0.18, "Bader_charge_e": -0.56}, "emptiest_Si_site_before_it_was_emptied": {"neighbours_A": {"Si": [2.58, 2.63, 2.63, 2.63, 2.63, 3.2, 3.2, 3.2, 3.2], "Mo": [2.6, 2.6, 2.6, 2.6, 2.62]}, "next_atom_beyond_those_A": 4.11, "Voronoi_volume_A3": 13.4}, "nearest_atom_to_that_site_now_A": 2.4, "As_to_that_A": 2.4, "over_the_lowest_form_eV": {"r²SCAN": 0.0}}, {"form": "B", "As": {"neighbours_A": {"Mo": [2.54, 2.61, 2.64, 2.64, 2.76], "Si": [2.63, 2.63, 2.69, 2.78, 3.04, 3.04, 3.32, 3.32]}, "next_atom_beyond_those_A": 4.07, "Voronoi_volume_A3": 15.3, "from_the_nearest_Si_site_A": 0.17, "Bader_charge_e": -0.5}, "emptiest_Si_site_before_it_was_emptied": {"neighbours_A": {"Si": [2.58, 2.63, 2.63, 2.63, 2.63, 3.2, 3.2, 3.2, 3.2], "Mo": [2.6, 2.6, 2.6, 2.6, 2.62]}, "next_atom_beyond_those_A": 4.11, "Voronoi_volume_A3": 13.4}, "nearest_atom_to_that_site_now_A": 2.45, "As_to_that_A": 2.46, "over_the_lowest_form_eV": {"r²SCAN": 0.18}}, {"form": "C", "As": {"neighbours_A": {"Mo": [2.58, 2.58, 2.63, 2.63, 2.64], "Si": [2.63, 2.64, 2.64, 2.71, 2.71, 3.21, 3.21, 3.33]}, "next_atom_beyond_those_A": 3.99, "Voronoi_volume_A3": 14.0, "from_the_nearest_Si_site_A": 0.06, "Bader_charge_e": -0.58}, "emptiest_Si_site_before_it_was_emptied": {"neighbours_A": {"Si": [2.58, 2.63, 2.63, 2.63, 2.63, 3.2, 3.2, 3.2, 3.2], "Mo": [2.6, 2.6, 2.6, 2.6, 2.62]}, "next_atom_beyond_those_A": 4.11, "Voronoi_volume_A3": 13.4}, "nearest_atom_to_that_site_now_A": 2.46, "As_to_that_A": 3.14, "over_the_lowest_form_eV": {"r²SCAN": 0.35}}], "main_hops": [{"hop": 1, "between_forms": ["B", "B"], "atoms_that_move_A": [["As", 2.3]], "As_at_the_top": {"neighbours_A": {"Mo": [2.4, 2.4], "Si": [2.45, 2.46]}, "next_atom_beyond_those_A": 2.91, "Voronoi_volume_A3": 16.9, "Bader_charge_e": -0.49}, "top_over_its_two_ends_eV": {"r²SCAN": [0.63, 0.63]}, "top_over_the_lowest_form_eV": {"r²SCAN": 0.81}}, {"hop": 2, "between_forms": ["B", "C"], "atoms_that_move_A": [["Si", 2.43]], "Si_at_the_top": {"neighbours_A": {"Mo": [2.37, 2.4], "Si": [2.38, 2.4]}, "next_atom_beyond_those_A": 2.85, "Voronoi_volume_A3": 16.5, "Bader_charge_e": 0.03}, "top_over_its_two_ends_eV": {"r²SCAN": [0.73, 0.56]}, "top_over_the_lowest_form_eV": {"r²SCAN": 0.91}}], "lowest_route_in_any_direction": {"hops_in_a_repeat": 10, "repeat_A": 4.53, "highest_hop": 2, "migration_barrier_eV": {"r²SCAN": 0.91, "PBEsol": 0.91, "RPBE": 0.83}}}], "at_the_boundary": [{"defect": "As in place of Si, with one Si vacancy", "searched": {"PET-MAD": {"starts": 169, "forms": 147, "paths": 195}, "r²SCAN": {"forms": 26, "paths": 12, "further_tops_looked_at": 4}}, "forms": [{"form": "A", "As": {"height_A": 1.02, "neighbours_A": {"Mo": [2.55, 2.56, 2.6, 2.7], "Si": [2.67, 2.69, 2.76, 2.79]}, "next_atom_beyond_those_A": 3.12, "Voronoi_volume_A3": 17.0, "from_the_nearest_Si_site_A": 0.24, "Bader_charge_e": -0.51}, "emptiest_Si_site_before_it_was_emptied": {"height_A": 1.23, "neighbours_A": {"Si": [2.45, 2.5, 2.61, 2.68, 2.73], "Mo": [2.47, 2.61, 2.61, 2.67]}, "next_atom_beyond_those_A": 3.04, "Voronoi_volume_A3": 13.9}, "nearest_atom_to_that_site_now_A": 2.25, "As_to_that_A": 2.25, "over_the_lowest_form_eV": {"r²SCAN": 0.0}}, {"form": "B", "As": {"height_A": 0.31, "neighbours_A": {"Mo": [2.56, 2.61, 2.73, 2.84, 3.01], "Si": [2.64, 2.65, 2.83, 2.99, 3.08]}, "next_atom_beyond_those_A": 3.45, "Voronoi_volume_A3": 17.0, "from_the_nearest_Si_site_A": 0.39, "Bader_charge_e": -0.52}, "emptiest_Si_site_before_it_was_emptied": {"height_A": 1.23, "neighbours_A": {"Si": [2.45, 2.5, 2.61, 2.68, 2.73], "Mo": [2.47, 2.61, 2.61, 2.67]}, "next_atom_beyond_those_A": 3.04, "Voronoi_volume_A3": 13.9}, "nearest_atom_to_that_site_now_A": 2.35, "As_to_that_A": 2.39, "over_the_lowest_form_eV": {"r²SCAN": 0.06}}, {"form": "C", "As": {"height_A": 2.39, "neighbours_A": {"Mo": [2.55, 2.58, 2.59, 2.69, 2.78], "Si": [2.73, 2.78, 2.79, 2.8, 3.07, 3.21, 3.25, 3.28]}, "next_atom_beyond_those_A": 3.81, "Voronoi_volume_A3": 15.9, "from_the_nearest_Si_site_A": 0.22, "Bader_charge_e": -0.58}, "emptiest_Si_site_before_it_was_emptied": {"height_A": 1.99, "neighbours_A": {"Si": [2.41, 2.57, 2.61, 2.62, 2.65], "Mo": [2.58, 2.59, 2.6, 2.64, 2.65]}, "next_atom_beyond_those_A": 3.22, "Voronoi_volume_A3": 13.3}, "nearest_atom_to_that_site_now_A": 1.99, "As_to_that_A": 2.36, "over_the_lowest_form_eV": {"r²SCAN": 0.33}}, {"form": "D", "As": {"height_A": 1.19, "neighbours_A": {"Si": [2.46, 2.56, 2.69, 2.81, 2.83, 3.07, 3.08], "Mo": [2.49, 2.58, 2.61, 2.62]}, "next_atom_beyond_those_A": 3.38, "Voronoi_volume_A3": 14.4, "from_the_nearest_Si_site_A": 0.04, "Bader_charge_e": -0.63}, "emptiest_Si_site_before_it_was_emptied": {"height_A": 0.0, "neighbours_A": {"Si": [2.41, 2.41, 2.55, 2.77, 2.77], "Mo": [2.45, 2.49, 2.49, 2.5]}, "next_atom_beyond_those_A": 3.4, "Voronoi_volume_A3": 13.2}, "nearest_atom_to_that_site_now_A": 2.2, "As_to_that_A": 4.17, "over_the_lowest_form_eV": {"r²SCAN": 0.52}}, {"form": "E", "As": {"height_A": 1.99, "neighbours_A": {"Si": [2.51, 2.78, 2.79, 2.8], "Mo": [2.54, 2.54, 2.61, 2.62, 2.81]}, "next_atom_beyond_those_A": 3.25, "Voronoi_volume_A3": 15.9, "from_the_nearest_Si_site_A": 0.2, "Bader_charge_e": -0.61}, "emptiest_Si_site_before_it_was_emptied": {"height_A": 2.45, "neighbours_A": {"Si": [2.57, 2.59, 2.65, 2.66, 2.77, 3.07, 3.18, 3.2, 3.22], "Mo": [2.58, 2.61, 2.62, 2.62, 2.74]}, "next_atom_beyond_those_A": 4.1, "Voronoi_volume_A3": 13.9}, "nearest_atom_to_that_site_now_A": 2.38, "As_to_that_A": 2.38, "over_the_lowest_form_eV": {"r²SCAN": 0.82}}, {"form": "F", "As": {"height_A": 1.23, "neighbours_A": {"Mo": [2.46, 2.61, 2.63, 2.7], "Si": [2.49, 2.54, 2.74, 2.75, 2.83, 3.11]}, "next_atom_beyond_those_A": 3.51, "Voronoi_volume_A3": 15.1, "from_the_nearest_Si_site_A": 0.13, "Bader_charge_e": -0.65}, "emptiest_Si_site_before_it_was_emptied": {"height_A": 2.45, "neighbours_A": {"Si": [2.57, 2.59, 2.65, 2.66, 2.77, 3.07, 3.18, 3.2, 3.22], "Mo": [2.58, 2.61, 2.62, 2.62, 2.74]}, "next_atom_beyond_those_A": 4.1, "Voronoi_volume_A3": 13.9}, "nearest_atom_to_that_site_now_A": 2.45, "As_to_that_A": 2.95, "over_the_lowest_form_eV": {"r²SCAN": 0.9}}], "main_hops": [{"hop": 1, "between_forms": ["C", "E"], "atoms_that_move_A": [["As", 2.16]], "As_at_the_top": {"height_A": 2.08, "neighbours_A": {"Mo": [2.41, 2.43, 2.46, 2.46]}, "next_atom_beyond_those_A": 2.88, "Voronoi_volume_A3": 17.6, "Bader_charge_e": -0.46}, "top_over_its_two_ends_eV": {"r²SCAN": [0.94, 0.46]}, "top_over_the_lowest_form_eV": {"r²SCAN": 1.27}}, {"hop": 2, "between_forms": ["D", "F"], "atoms_that_move_A": [["Si", 2.5]], "Si_at_the_top": {"height_A": 0.81, "neighbours_A": {"Si": [2.22, 2.36], "Mo": [2.43, 2.54, 2.58]}, "next_atom_beyond_those_A": 2.91, "Voronoi_volume_A3": 16.3}, "top_over_its_two_ends_eV": {"r²SCAN": [0.98, 0.6]}, "top_over_the_lowest_form_eV": {"r²SCAN": 1.5}}], "lowest_route_along_[1-20]": {"hops_in_a_repeat": 19, "repeat_A": {"[1-20]": 5.01, "[21-5]": 3.97}, "highest_hop": 2, "migration_barrier_eV": {"r²SCAN": 1.5, "PBEsol": 1.47, "RPBE": 1.39}}, "lowest_route_along_[21-5]": {"hops_in_a_repeat": 19, "repeat_A": {"[1-20]": 5.01, "[21-5]": 3.97}, "highest_hop": 2, "migration_barrier_eV": {"r²SCAN": 1.5, "PBEsol": 1.47, "RPBE": 1.39}}}], "result": {"in the perfect crystal": {"migration_barrier_eV": {"r²SCAN": 0.91, "PBEsol": 0.91, "RPBE": 0.83}}, "along [1-20]": {"migration_barrier_eV": {"r²SCAN": 1.5, "PBEsol": 1.47, "RPBE": 1.39}}, "along [21-5]": {"migration_barrier_eV": {"r²SCAN": 1.5, "PBEsol": 1.47, "RPBE": 1.39}}, "segregation_energy_eV_negative_if_bound": {"r²SCAN": -0.86, "PBEsol": -0.84, "RPBE": -0.77}, "easiest_direction_less_the_perfect_crystal_eV": {"r²SCAN": 0.59, "PBEsol": 0.56, "RPBE": 0.57}, "agreement": "The methods agree on the sign. In r²SCAN, PBEsol and RPBE the migration barrier is higher along the boundary. They span 0.03 eV, or 5% of the largest.", "log10_rates": {"about": "The common logarithm of (kT/h) exp(−E/kT), per second, with that migration barrier as E. The prefactor is assumed, and entropies and correlation are left out, so it may be off by a few powers of ten. It's for a defect that is already there.", "at_100_C": {"easiest direction": {"r²SCAN": -7.4, "PBEsol": -7.0, "RPBE": -5.9, "spread": 1.5}, "perfect crystal": {"r²SCAN": 0.6, "PBEsol": 0.6, "RPBE": 1.7, "spread": 1.1}}, "at_400_C": {"easiest direction": {"r²SCAN": 1.9, "PBEsol": 2.1, "RPBE": 2.7, "spread": 0.8}, "perfect crystal": {"r²SCAN": 6.3, "PBEsol": 6.3, "RPBE": 6.9, "spread": 0.6}}}}, "structures": {"of": "As in place of Si, with one Si vacancy, at the boundary, relaxed in r²SCAN", "cell_A": [[9.3072, 3.9741, 0.0], [-2.8638, 7.9482, 0.0], [0.0, 0.0, 25.7905]], "boundary_at_z_A": 12.9, "symbols": "Mo Mo Mo Mo Mo Mo Mo Mo Mo Si Si Si Si Si Si Si Si Si Si Si Si Si Si Si Si Si Si Mo Mo Mo Mo Mo Mo Mo Mo Mo Mo Mo Mo Mo Mo Mo Mo Mo Mo Mo Mo Mo Mo Mo Mo Mo Mo Mo Mo Mo Mo Mo Mo Mo Mo Mo Mo Mo Mo Mo Mo Mo Mo Mo Mo Mo Si Si Si Si Si Si Si Si Si Si Si Si Si Si Si Si Si Si Si Si Si Si Si Si Si Si Si Si Si Si Si Si Si Si Si Si Si Si Si Si Si Si Si Si Si Si Si Si Si Si Si Si Si Si Si Si Si Si Si Si Si Si Si Si Si Si Si Si Si Si Si Si Si Si Si Si Si Si Si Si Si Si Si Si Si Si Si Si As", "lowest_form_A": [[2.23, -1.09, 0.0], [6.46, -0.9, 1.56], [6.46, -0.9, 24.23], [4.38, 2.89, 0.0], [8.61, 3.08, 1.56], [8.61, 3.08, 24.23], [6.52, 6.86, 0.0], [10.75, 7.05, 1.56], [10.75, 7.05, 24.23], [2.42, 1.41, 0.0], [4.62, 0.12, 0.0], [4.27, -2.28, 1.23], [1.44, 0.48, 1.99], [1.44, 0.48, 23.8], [4.27, -2.28, 24.56], [4.56, 5.38, 0.0], [6.77, 4.1, 0.0], [6.42, 1.69, 1.23], [3.59, 4.45, 1.99], [3.59, 4.45, 23.8], [6.42, 1.69, 24.56], [6.71, 9.36, 0.0], [8.92, 8.07, 0.0], [8.56, 5.66, 1.23], [5.74, 8.43, 1.99], [5.74, 8.43, 23.8], [8.56, 5.66, 24.56], [3.58, -0.65, 2.95], [0.73, -0.4, 4.33], [5.04, -0.13, 5.76], [2.17, 0.12, 7.15], [6.48, 0.38, 8.58], [3.63, 0.66, 9.93], [0.76, 0.9, 11.37], [5.02, 1.06, 12.86], [0.6, 0.85, 14.48], [3.56, 0.62, 15.83], [6.43, 0.4, 17.23], [2.12, 0.13, 18.65], [5.0, -0.13, 20.04], [0.71, -0.4, 21.46], [3.57, -0.65, 22.85], [5.73, 3.32, 2.95], [2.88, 3.58, 4.33], [7.19, 3.84, 5.76], [4.32, 4.1, 7.15], [8.63, 4.37, 8.59], [5.78, 4.62, 9.94], [2.88, 4.85, 11.37], [7.09, 5.06, 12.9], [2.83, 4.94, 14.45], [5.7, 4.62, 15.8], [8.56, 4.36, 17.25], [4.27, 4.1, 18.63], [7.14, 3.84, 20.04], [2.86, 3.58, 21.46], [5.71, 3.32, 22.85], [7.88, 7.3, 2.95], [5.03, 7.55, 4.33], [9.33, 7.82, 5.76], [6.47, 8.07, 7.15], [10.78, 8.34, 8.58], [7.92, 8.61, 9.95], [5.06, 8.83, 11.35], [9.22, 9.03, 12.9], [4.98, 8.84, 14.47], [7.86, 8.58, 15.84], [10.71, 8.34, 17.24], [6.42, 8.07, 18.65], [9.29, 7.82, 20.05], [5.0, 7.55, 21.46], [7.86, 7.29, 22.85], [3.62, 1.92, 2.45], [5.72, 0.74, 3.43], [5.75, -1.79, 3.85], [2.88, 1.01, 4.84], [2.89, -1.52, 5.26], [5.04, -2.71, 6.23], [2.18, 2.71, 6.69], [4.32, 1.52, 7.66], [4.34, -1.02, 8.08], [1.47, 1.79, 9.06], [1.51, -0.74, 9.5], [3.6, -1.92, 10.47], [5.78, -0.49, 10.92], [4.72, -1.39, 12.86], [2.6, -0.09, 13.25], [5.7, -0.49, 14.89], [3.52, -1.92, 15.33], [1.42, -0.75, 16.33], [1.42, 1.78, 16.7], [4.27, -1.0, 17.66], [4.27, 1.53, 18.13], [2.13, 2.7, 19.09], [4.99, -2.7, 19.56], [2.86, -1.52, 20.53], [2.85, 1.02, 20.95], [5.73, -1.79, 21.94], [5.7, 0.74, 22.36], [3.61, 1.92, 23.34], [5.77, 5.89, 2.45], [7.86, 4.71, 3.43], [7.9, 2.18, 3.85], [5.02, 4.99, 4.84], [5.04, 2.45, 5.26], [7.18, 1.26, 6.22], [4.32, 6.68, 6.7], [6.47, 5.5, 7.66], [6.48, 2.95, 8.08], [3.61, 5.75, 9.07], [3.64, 3.22, 9.51], [5.74, 2.05, 10.46], [7.92, 3.49, 10.92], [5.07, 6.21, 11.68], [6.93, 2.56, 12.89], [4.76, 3.83, 13.18], [5.04, 6.3, 14.13], [7.86, 3.49, 14.9], [5.61, 2.05, 15.28], [3.51, 3.2, 16.2], [3.54, 5.75, 16.74], [6.41, 2.95, 17.69], [6.42, 5.49, 18.15], [4.27, 6.68, 19.09], [7.14, 1.27, 19.57], [5.0, 2.45, 20.53], [4.99, 4.99, 20.94], [7.87, 2.18, 21.94], [7.84, 4.71, 22.36], [5.76, 5.89, 23.33], [7.92, 9.87, 2.45], [10.01, 8.69, 3.43], [10.04, 6.16, 3.85], [7.17, 8.96, 4.84], [7.19, 6.42, 5.26], [9.33, 5.24, 6.22], [6.47, 10.65, 6.7], [8.61, 9.47, 7.66], [8.63, 6.93, 8.08], [5.76, 9.73, 9.07], [5.8, 7.2, 9.49], [7.88, 6.02, 10.48], [10.0, 7.48, 10.91], [7.26, 10.25, 11.69], [9.07, 6.55, 12.92], [6.86, 7.82, 12.96], [7.15, 10.22, 14.14], [10.09, 7.44, 14.89], [7.82, 6.03, 15.36], [5.73, 7.2, 16.33], [5.7, 9.73, 16.75], [8.59, 6.92, 17.71], [8.57, 9.47, 18.15], [6.43, 10.65, 19.11], [9.29, 5.24, 19.57], [7.16, 6.42, 20.53], [7.14, 8.96, 20.96], [10.02, 6.16, 21.94], [9.99, 8.69, 22.36], [7.91, 9.87, 23.34], [2.96, 2.19, 11.87]], "top_of_the_easiest_route_A": [[2.23, -1.09, 0.0], [6.46, -0.9, 1.56], [6.46, -0.9, 24.23], [4.38, 2.89, 0.0], [8.61, 3.08, 1.56], [8.61, 3.08, 24.23], [6.52, 6.86, 0.0], [10.75, 7.05, 1.56], [10.75, 7.05, 24.23], [2.42, 1.41, 0.0], [4.62, 0.12, 0.0], [4.27, -2.28, 1.23], [1.44, 0.48, 1.99], [1.44, 0.48, 23.8], [4.27, -2.28, 24.56], [4.56, 5.38, 0.0], [6.77, 4.1, 0.0], [6.42, 1.69, 1.23], [3.59, 4.45, 1.99], [3.59, 4.45, 23.8], [6.42, 1.69, 24.56], [6.71, 9.36, 0.0], [8.92, 8.07, 0.0], [8.56, 5.66, 1.23], [5.74, 8.43, 1.99], [5.74, 8.43, 23.8], [8.56, 5.66, 24.56], [3.59, -0.65, 2.94], [0.74, -0.4, 4.32], [5.04, -0.13, 5.74], [2.19, 0.12, 7.13], [6.52, 0.34, 8.51], [3.59, 0.62, 9.93], [0.79, 0.91, 11.35], [4.88, 1.06, 12.99], [0.65, 0.88, 14.46], [3.53, 0.64, 15.86], [6.39, 0.39, 17.24], [2.1, 0.12, 18.65], [4.98, -0.13, 20.05], [0.7, -0.4, 21.46], [3.56, -0.66, 22.85], [5.74, 3.32, 2.94], [2.89, 3.58, 4.32], [7.2, 3.84, 5.76], [4.34, 4.11, 7.13], [8.66, 4.38, 8.57], [5.82, 4.66, 9.98], [2.91, 4.88, 11.37], [7.07, 5.09, 12.91], [2.78, 4.87, 14.5], [5.67, 4.62, 15.81], [8.53, 4.36, 17.22], [4.26, 4.1, 18.65], [7.13, 3.84, 20.04], [2.85, 3.58, 21.46], [5.71, 3.32, 22.85], [7.88, 7.3, 2.94], [5.04, 7.56, 4.32], [9.35, 7.82, 5.75], [6.5, 8.08, 7.14], [10.81, 8.33, 8.57], [7.95, 8.61, 9.93], [5.11, 8.84, 11.38], [9.24, 9.02, 12.91], [4.94, 8.82, 14.47], [7.84, 8.59, 15.83], [10.69, 8.33, 17.24], [6.4, 8.07, 18.64], [9.28, 7.81, 20.04], [4.99, 7.55, 21.46], [7.86, 7.29, 22.84], [3.63, 1.92, 2.45], [5.72, 0.74, 3.43], [5.76, -1.79, 3.85], [2.89, 1.02, 4.83], [2.91, -1.52, 5.26], [5.06, -2.71, 6.22], [2.21, 2.7, 6.69], [4.37, 1.51, 7.68], [4.37, -1.02, 8.07], [1.48, 1.8, 9.03], [1.54, -0.74, 9.48], [3.63, -1.92, 10.44], [5.76, -0.33, 10.89], [4.76, -1.41, 12.86], [2.54, -0.2, 13.02], [2.8, 2.27, 14.17], [5.66, -0.48, 14.9], [3.49, -1.92, 15.34], [1.39, -0.76, 16.3], [1.37, 1.77, 16.74], [4.26, -1.02, 17.72], [4.25, 1.52, 18.16], [2.11, 2.7, 19.11], [4.98, -2.71, 19.58], [2.84, -1.53, 20.54], [2.83, 1.01, 20.96], [5.72, -1.79, 21.94], [5.69, 0.74, 22.37], [3.61, 1.92, 23.34], [5.77, 5.89, 2.45], [7.87, 4.72, 3.44], [7.9, 2.18, 3.86], [5.04, 4.99, 4.84], [5.05, 2.45, 5.27], [7.2, 1.27, 6.23], [4.34, 6.68, 6.71], [6.48, 5.49, 7.66], [6.46, 2.93, 8.17], [3.63, 5.77, 9.08], [3.79, 3.22, 9.46], [6.38, 2.74, 12.08], [8.05, 3.5, 10.83], [5.06, 6.28, 11.66], [4.71, 3.91, 13.27], [4.99, 6.31, 14.12], [7.76, 3.45, 14.73], [5.67, 2.05, 15.29], [3.56, 3.22, 16.34], [3.52, 5.76, 16.75], [6.4, 2.95, 17.7], [6.4, 5.49, 18.15], [4.26, 6.68, 19.11], [7.12, 1.27, 19.57], [5.0, 2.45, 20.54], [4.98, 4.99, 20.96], [7.87, 2.18, 21.94], [7.84, 4.71, 22.36], [5.75, 5.89, 23.34], [7.92, 9.87, 2.45], [10.02, 8.69, 3.43], [10.06, 6.16, 3.85], [7.18, 8.97, 4.84], [7.2, 6.42, 5.26], [9.35, 5.24, 6.21], [6.48, 10.65, 6.7], [8.64, 9.47, 7.64], [8.65, 6.94, 8.07], [5.73, 9.72, 9.06], [5.81, 7.21, 9.5], [7.9, 6.04, 10.46], [10.03, 7.49, 10.88], [7.28, 10.22, 11.67], [9.05, 6.54, 12.87], [6.84, 7.8, 12.95], [7.07, 10.2, 14.1], [9.96, 7.46, 14.9], [7.8, 6.01, 15.33], [5.7, 7.22, 16.3], [5.66, 9.74, 16.72], [8.55, 6.92, 17.71], [8.54, 9.47, 18.14], [6.41, 10.65, 19.1], [9.27, 5.23, 19.56], [7.14, 6.42, 20.53], [7.13, 8.96, 20.96], [10.01, 6.16, 21.94], [9.99, 8.68, 22.37], [7.9, 9.87, 23.34], [3.03, 2.28, 11.66]]}, "run_times": ["search for forms and paths on the learned potential PET-MAD (161 atoms): 1,382 s on 16 vCPUs (Intel Xeon).", "r²SCAN relaxations of forms, paths and saddles in the DFT code, 11 runs (161 atoms): 11 to 136 s each on one H100.", "force constants on the learned potential PET-MAD, from which DFT's optimiser starts, 10 runs (161 atoms): 53 to 392 s each on 8 vCPUs (AMD EPYC, Intel Xeon).", "search for forms and paths on the learned potential PET-MAD, 11 runs (80 to 161 atoms): 2 to 277 s each on 8 vCPUs (AMD EPYC, Intel Xeon).", "r²SCAN single point, with a search for lower electronic states, in the DFT code, 10 runs (161 to 432 atoms): 36 to 69 s each on one H100.", "PBEsol stresses of the perfect crystal, for its lattice, in the DFT code (3 atoms): 20 s on 16 vCPUs (AMD EPYC).", "PBEsol single point, with a search for lower electronic states, in the DFT code, 4 runs (161 to 432 atoms): 19 to 35 s each on one H100.", "RPBE stresses of the perfect crystal, for its lattice, in the DFT code (3 atoms): 19 s on 16 vCPUs (AMD EPYC).", "RPBE single point, with a search for lower electronic states, in the DFT code, 4 runs (161 to 432 atoms): 17 to 32 s each on one H100.", "r²SCAN single point, with a search for lower electronic states, in the DFT code (162 atoms): 27 s on one H200.", "PBEsol single point, with a search for lower electronic states, in the DFT code (162 atoms): 14 s on one H200.", "RPBE single point, with a search for lower electronic states, in the DFT code (162 atoms): 22 s on one H200.", "r²SCAN relaxations of forms, paths and saddles in the DFT code, 3 runs (80 atoms): 253 to 611 s each on 8 vCPUs (AMD EPYC 9755).", "r²SCAN single point, with a search for lower electronic states, in the DFT code, 7 runs (80 to 81 atoms): 231 to 404 s each on 8 vCPUs (AMD EPYC, AMD EPYC 9755, Intel Xeon, Intel Xeon 6975P-C).", "PBEsol single point, with a search for lower electronic states, in the DFT code, 4 runs (80 to 81 atoms): 78 to 127 s each on 8 vCPUs (AMD EPYC, Intel Xeon).", "RPBE single point, with a search for lower electronic states, in the DFT code, 4 runs (80 to 81 atoms): 91 to 116 s each on 8 vCPUs (AMD EPYC, AMD EPYC 9755).", "r²SCAN relaxation (80 atoms): 180 s on 8 vCPUs (Intel Xeon).", "rev-vdW-DF2 stresses of the perfect crystal, for its lattice, in the DFT code (3 atoms): 36 s on 16 vCPUs (Intel Xeon).", "rev-vdW-DF2 single point, with a search for lower electronic states, in the DFT code, 2 runs (80 to 81 atoms): 107 to 112 s each on 8 vCPUs (AMD EPYC).", "r²SCAN relaxation (431 atoms): 18 s on one H100.", "rev-vdW-DF2 single point, with a search for lower electronic states, in the DFT code, 2 runs (431 to 432 atoms): 26 to 34 s each on one H100."]}